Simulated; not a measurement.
{"material": "Fd-3m Ge(100) on Amm2 BaTiO₃(100)", "family": "junctions of semiconductors and insulators", "design": {"substrate": "BaTiO3 Amm2", "film": "Ge", "fit": 1}, "method": "One abrupt interface between two stoichiometric slabs in vacuum, at 0 K, with the film strained to the substrate. Indices are on the axes of each space group's standard setting. Each crystal was relaxed beforehand in r²SCAN+rVV10 in VASP. The learned potential PET-MAD ranked its faces and endings, and with D3 chose the arrangement, and but for magnetic metals and some other magnets set the film's thinning and inner displacements and each slab's far face, which DFT holds as they are. r²SCAN+rVV10 in our DFT code (PAW, 480 eV, dipole correction) relaxed up to 6 Å on each side of the interface, and the same atoms of each slab alone, for up to three pairs of endings. The values are those of the pair with the highest work of separation less the cost of its two cuts, which is the potential's less what the bare slabs gain in DFT. Band edges are those of the unstrained bulk crystals in HSE06, plus any spin–orbit shift from r²SCAN in VASP, lined up by the atoms' potentials in each slab's middle, and followed to the interface along any field there.", "check_against_measurements": {"summary": "The valence offsets were compared with published measurements on 103 pairs, whatever face was measured, and the conduction offsets on 40, many of them derived from measured gaps. They were 0.91 and 0.93 eV off (root mean square). Half of the valence offsets were within 0.38 eV, but 19 missed by over 1 eV, and the worst by 3.9 eV. Sorted afterwards, those with a face that is said to be made neutral by a partly filled plane, or with a warning of a field, did no better than predicting no change, and those with a gap of over 6 eV were about 1.2 eV off. The work and the dipole are unchecked. About a fifth of the library was added after this comparison: most of its magnets, ordered alloys and semimetals, every crystal of over 24 atoms, and those with Pr, Nd or a noble gas.", "properties": {"valence offset": {"bar": "missed, with a mean error in a change of 0.92 eV, against a bar of 0.35 and 1.76 for predicting no change", "least_change_taken_as_resolved": "0.95 eV"}, "conduction offset": {"bar": "missed, with a mean error in a change of 0.70 eV, against a bar of 0.35 and 1.42 for predicting no change", "least_change_taken_as_resolved": "0.95 eV"}}}, "known_limit": "Our DFT code often warns that a k-mesh, which is shifted off Γ, lacks the crystal's symmetry. For 107 bulk crystals with that warning, the HSE06 gaps were within 0.1 eV of VASP's. Its effect on the slabs is untested.", "warnings": ["Nothing tests how far the two crystals would react in time, or whether this interface could be grown. Other faces, endings or oxygen contents can give very different values."], "caution": "Some of these results are doubtful; see the notes after them.", "substrate": {"formula": "BaTiO3", "space_group": "Amm2", "lattice_lengths_A": [3.972, 5.668, 5.683], "face": "(100)", "cells_in_the_ending": 1, "outer_planes_before_relaxing": "TiO₂, BaO at 2.0 Å", "on_the_relaxed_bare_face": "each element's outermost atom lies at a depth of 0.0 Å for O, 0.1 Å for Ti and 1.9 Å for Ba", "hse06_gap_eV": 3.52, "r2scan_rvv10_gap_without_spin_orbit_coupling_eV": 2.44, "spin_orbit_coupling_included": true, "bare_ionisation_energy_eV": 7.5, "bare_electron_affinity_eV": 3.99}, "film": {"formula": "Ge", "space_group": "Fd-3m", "lattice_lengths_A": [5.658, 5.658, 5.658], "face": "(100)", "cells_in_the_ending": 1, "outer_planes_before_relaxing": "Ge, Ge at 1.4 Å, Ge at 2.8 Å", "note": "The lattice lengths are the unstrained crystal's, and the bare levels the strained film's.", "hse06_gap_eV": 0.67, "r2scan_rvv10_gap_without_spin_orbit_coupling_eV": 0.44, "spin_orbit_coupling_included": true, "bare_ionisation_energy_eV": 4.66, "bare_electron_affinity_eV": 3.99}, "fit": "1 cell of Ge(100) on 1 of BaTiO₃(100), with [01-1] along [011], in 16.1 Å² and 43 atoms; the film is strained by +0.4% and +0.2% in the plane and −0.2% along its normal", "values": {"valence_offset_eV": 3.21, "conduction_offset_eV": 0.37, "work_of_separation_J_per_m2": 1.58, "shortest_distance_across_A": 1.97, "interface_dipole_eV": 0.37, "alignment": "staggered (type II), with the lower conduction edge in BaTiO₃ and the higher valence edge in Ge"}, "standard_errors": {"valence_offset_eV": 0.2, "conduction_offset_eV": 0.2, "interface_dipole_eV": 0.2}, "definitions": {"valence_offset_eV": "The film's valence edge less the substrate's.", "conduction_offset_eV": "The film's conduction edge less the substrate's.", "work_of_separation_J_per_m2": "The energy to part the interface into two relaxed slabs, with the film still strained.", "shortest_distance_across_A": "The shortest distance between an atom of the substrate and one of the film.", "interface_dipole_eV": "How far joining raises the film's levels against the substrate's, from where a common vacuum level puts them.", "standard_errors": "Rough allowances for tied endings, a field in a slab, charge in r²SCAN's bands or a semimetal's gap on the k-mesh. They aren't statistical, and leave out the method's own error."}, "search": ["the learned potential PET-MAD, with D3's dispersion, relaxed 32 placings of 2 pairs of endings, and has a work of separation of 1.44 J/m² for this one", "BaTiO₃ ends, before relaxing and in one cell of its face, in TiO₂, BaO at 2.0 Å", "Ge ends, before relaxing and in one cell of its face, in Ge, Ge at 1.4 Å, Ge at 2.8 Å", "the far face of Ge, away from the interface, is capped with hydrogen, which the count of atoms includes"], "other_endings": ["in the same DFT with BaTiO₃ ending in BaO, TiO₂ at 2.0 Å, which ranks 0.28 J/m² behind: valence offset +3.38 eV, conduction offset +0.53 eV, dipole +4.13 eV and work of separation 1.30 J/m², with a bare ionisation energy of 3.91 eV for BaTiO₃ and Ge–O nearest across (its joined cell's furthest atom, of Ge, moved 0.87 Å; less sure, for charge in r²SCAN's own bands and states deep in a bare slab's gap)"], "bonding": "shortest distance across 1.97 Å (Ge–O, the film's atom first); contacts within 1.17 times their covalent radii and 0.7 Å of both atoms' shortest: Ge–O 6.2 per nm² at 1.97 Å, Ge–Ti 6.2 per nm² at 2.57 Å", "structure": {"cell_A": [[4.013, 0.0, 0.0], [0.011, 4.013, 0.0], [0.0, 0.0, 56.0]], "symbols": "Ba O Ti O O Ba O Ti O O Ba O Ti O O Ba O Ti O O Ba O Ti O O Ge Ge Ge Ge Ge Ge Ge Ge Ge Ge Ge Ge Ge Ge Ge Ge H H", "substrate_atoms": 25, "positions_from_the_learned_potential_A": [[0.02, 4.01, 7.18], [2.07, 2.06, 7.14], [1.98, 1.97, 9.03], [2.05, 0.07, 9.04], [0.07, 2.05, 9.04], [0.01, 0.0, 11.08], [2.07, 2.06, 11.07], [1.97, 1.97, 13.04], [2.06, 0.08, 13.04], [0.09, 2.06, 13.04], [0.01, 0.01, 15.03], [2.07, 2.06, 15.03], [1.97, 1.97, 17.01], [2.06, 0.08, 17.01], [0.09, 2.06, 17.01], [0.01, 0.01, 19.0], [2.07, 2.06, 19.0], [1.97, 1.97, 20.94], [2.06, 0.09, 21.0], [0.1, 2.06, 20.99], [4.01, 0.0, 22.97], [2.09, 2.08, 22.97], [1.9, 1.95, 24.89], [2.12, 0.08, 25.1], [0.14, 2.04, 24.92], [2.18, 2.1, 47.92], [0.18, 2.09, 46.54], [0.17, 0.09, 45.14], [2.18, 0.08, 43.72], [2.18, 2.09, 42.31], [0.17, 2.09, 40.9], [0.16, 0.08, 39.49], [2.17, 0.08, 38.07], [2.18, 2.09, 36.66], [0.17, 2.09, 35.25], [0.16, 0.08, 33.84], [2.17, 0.08, 32.43], [2.18, 2.09, 31.02], [0.17, 2.17, 29.59], [0.21, 0.17, 28.16], [2.23, 3.49, 26.94], [2.18, 0.92, 48.86], [2.17, 3.3, 48.85]], "relaxed_positions_A": [[0.02, 4.01, 7.18], [2.07, 2.06, 7.14], [1.98, 1.97, 9.03], [2.05, 0.07, 9.04], [0.07, 2.05, 9.04], [0.01, 0.0, 11.08], [2.07, 2.06, 11.07], [1.97, 1.97, 13.04], [2.06, 0.08, 13.04], [0.09, 2.06, 13.04], [0.01, 0.01, 15.03], [2.07, 2.06, 15.03], [1.97, 1.97, 17.01], [2.06, 0.08, 17.01], [0.09, 2.06, 17.01], [0.01, 0.01, 19.0], [2.07, 2.06, 19.0], [1.96, 1.96, 20.98], [2.06, 0.08, 20.99], [0.1, 2.05, 20.98], [4.01, -0.01, 22.99], [2.08, 2.07, 22.96], [1.91, 1.94, 24.91], [2.11, 0.06, 25.04], [0.13, 2.02, 24.92], [2.18, 2.15, 47.91], [0.17, 2.14, 46.54], [0.16, 0.13, 45.13], [2.17, 0.13, 43.71], [2.17, 2.14, 42.3], [0.16, 2.14, 40.89], [0.16, 0.13, 39.48], [2.16, 0.13, 38.07], [2.17, 2.14, 36.65], [0.16, 2.14, 35.24], [0.16, 0.13, 33.83], [2.16, 0.13, 32.42], [2.17, 2.14, 31.0], [0.16, 2.22, 29.58], [0.18, 0.22, 28.13], [2.2, 3.51, 26.92], [2.18, 0.96, 48.86], [2.17, 3.35, 48.84]], "largest_force_eV_per_A": 0.02}, "notes_on_the_results": {"warnings": ["Alone, the slab of Ge has states deep in its gap, as a face that isn't fully reconstructed does. Its bare levels, the dipole and the work may therefore be far from a real surface's, and so may the line-up where the crystals hardly bond.", "In r²SCAN's narrower gaps the two crystals' bands overlap, so charge that passes between them may make the offsets too small."]}, "run_times": ["structure search with the learned potential PET-MAD and D3 (43 atoms): 119 s on 16 vCPUs (AMD EPYC).", "r²SCAN+rVV10 potentials and edges of a bulk crystal in our DFT code, 2 runs (2 to 5 atoms): 3 to 17 s each on 16 vCPUs (AMD EPYC, Intel Xeon).", "HSE06 band edges of a bulk crystal in our DFT code, 2 runs (2 to 5 atoms): 4 to 19 s each on 16 vCPUs (AMD EPYC, Intel Xeon).", "r²SCAN+rVV10 relaxation of a slab in our DFT code, 5 runs (18 to 43 atoms): 19 to 117 s each on 16 vCPUs (AMD EPYC).", "r²SCAN+rVV10 single point of a slab in our DFT code, 5 runs (18 to 43 atoms): 18 to 73 s each on 16 vCPUs (AMD EPYC, Intel Xeon)."]}